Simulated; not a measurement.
{"material": "P2₁/c TaON(100) on Pca2₁ HfO₂(100)", "family": "junctions of semiconductors and insulators", "design": {"substrate": "HfO2 Pca2_1", "film": "TaON", "fit": 1}, "method": "One abrupt interface between two stoichiometric slabs in vacuum, at 0 K, with the film strained to the substrate. Indices are on the axes of each space group's standard setting. Each crystal was relaxed beforehand in r²SCAN+rVV10 in VASP. The learned potential PET-MAD ranked its faces and endings, and with D3 chose the arrangement, and but for magnetic metals and some other magnets set the film's thinning and inner displacements and each slab's far face, which DFT holds as they are. r²SCAN+rVV10 in our DFT code (PAW, 480 eV, dipole correction) relaxed up to 6 Å on each side of the interface, and the same atoms of each slab alone, for up to three pairs of endings. The values are those of the pair with the highest work of separation less the cost of its two cuts, which is the potential's less what the bare slabs gain in DFT. Band edges are those of the unstrained bulk crystals in HSE06, plus any spin–orbit shift from r²SCAN in VASP, lined up by the atoms' potentials in each slab's middle, and followed to the interface along any field there.", "check_against_measurements": {"summary": "The valence offsets were compared with published measurements on 103 pairs, whatever face was measured, and the conduction offsets on 40, many of them derived from measured gaps. They were 0.91 and 0.93 eV off (root mean square). Half of the valence offsets were within 0.38 eV, but 19 missed by over 1 eV, and the worst by 3.9 eV. Sorted afterwards, those with a face that is said to be made neutral by a partly filled plane, or with a warning of a field, did no better than predicting no change, and those with a gap of over 6 eV were about 1.2 eV off. The work and the dipole are unchecked. About a fifth of the library was added after this comparison: most of its magnets, ordered alloys and semimetals, every crystal of over 24 atoms, and those with Pr, Nd or a noble gas.", "properties": {"valence offset": {"bar": "missed, with a mean error in a change of 0.92 eV, against a bar of 0.35 and 1.76 for predicting no change", "least_change_taken_as_resolved": "0.95 eV"}, "conduction offset": {"bar": "missed, with a mean error in a change of 0.70 eV, against a bar of 0.35 and 1.42 for predicting no change", "least_change_taken_as_resolved": "0.95 eV"}}}, "warnings": ["Nothing tests how far the two crystals would react in time, or whether this interface could be grown. Other faces, endings or oxygen contents can give very different values."], "caution": "Some of these results are doubtful; see the notes after them.", "substrate": {"formula": "HfO2", "space_group": "Pca2_1", "lattice_lengths_A": [5.223, 5.015, 5.037], "face": "(100)", "cells_in_the_ending": 1, "outer_planes_before_relaxing": "O, O at 0.5 Å, Hf at 1.1 Å, Hf at 1.4 Å (the cut goes through a plane of O₂, and leaves it partly filled, with O)", "on_the_relaxed_bare_face": "each element's outermost atom lies at a depth of 0.0 Å for O and 0.9 Å for Hf", "hse06_gap_eV": 6.04, "r2scan_rvv10_gap_without_spin_orbit_coupling_eV": 4.95, "spin_orbit_coupling_included": true, "bare_ionisation_energy_eV": 8.8, "bare_electron_affinity_eV": 2.76}, "film": {"formula": "TaON", "space_group": "P2_1/c", "lattice_lengths_A": [4.957, 5.031, 5.174], "face": "(100)", "cells_in_the_ending": 1, "outer_planes_before_relaxing": "O₂, Ta₂ at 1.1 Å, N₂ at 1.9 Å, N₂ at 2.4 Å", "on_the_relaxed_bare_face": "each element's outermost atom lies at a depth of 0.0 Å for O, 1.1 Å for Ta and 1.7 Å for N", "note": "The lattice lengths are the unstrained crystal's, and the bare levels the strained film's.", "hse06_gap_eV": 3.08, "r2scan_rvv10_gap_without_spin_orbit_coupling_eV": 2.31, "spin_orbit_coupling_included": true, "bare_ionisation_energy_eV": 7.75, "bare_electron_affinity_eV": 4.68}, "fit": "1 cell of TaON(100) on 1 of HfO₂(100), with [010] along [010], in 25.3 Å² and 90 atoms; the film is strained by −0.3% and −2.6% in the plane and +1.1% along its normal", "values": {"valence_offset_eV": 1.31, "conduction_offset_eV": -1.66, "work_of_separation_J_per_m2": 2.84, "shortest_distance_across_A": 1.94, "interface_dipole_eV": 0.26, "alignment": "straddling (type I), with the lower conduction edge in TaON and the higher valence edge in TaON"}, "standard_errors": {}, "definitions": {"valence_offset_eV": "The film's valence edge less the substrate's.", "conduction_offset_eV": "The film's conduction edge less the substrate's.", "work_of_separation_J_per_m2": "The energy to part the interface into two relaxed slabs, with the film still strained.", "shortest_distance_across_A": "The shortest distance between an atom of the substrate and one of the film.", "interface_dipole_eV": "How far joining raises the film's levels against the substrate's, from where a common vacuum level puts them."}, "search": ["the learned potential PET-MAD, with D3's dispersion, relaxed 32 placings, and has a work of separation of 2.68 J/m² for this one", "HfO₂ ends, before relaxing and in one cell of its face, in O, O at 0.5 Å, Hf at 1.1 Å, Hf at 1.4 Å (the cut goes through a plane of O₂, and leaves it partly filled, with O)", "TaON ends, before relaxing and in one cell of its face, in O₂, Ta₂ at 1.1 Å, N₂ at 1.9 Å, N₂ at 2.4 Å"], "other_endings": [], "bonding": "shortest distance across 1.94 Å (Ta–O, the film's atom first); contacts within 1.17 times their covalent radii and 0.7 Å of both atoms' shortest: Ta–O 7.9 per nm² at 1.94–2.03 Å, O–Hf 11.9 per nm² at 2.04–2.46 Å", "structure": {"cell_A": [[5.015, 0.0, 0.0], [0.0, 5.037, 0.0], [0.0, 0.0, 51.2]], "symbols": "O O Hf Hf O O O O Hf Hf O O O O Hf Hf O O O O Hf Hf O O O O Hf Hf O O O O Hf Hf O O O O Hf Hf O O O O Ta Ta N N N N Ta Ta O O O O Ta Ta N N N N Ta Ta O O O O Ta Ta N N N N Ta Ta O O O O Ta Ta N N N N Ta Ta O O", "substrate_atoms": 42, "positions_from_the_learned_potential_A": [[0.01, 3.82, 6.85], [2.46, 1.13, 7.04], [1.2, 2.53, 7.79], [3.79, 4.99, 7.97], [2.72, 3.43, 8.66], [0.08, 1.29, 8.9], [0.11, 3.79, 9.44], [2.74, 0.84, 9.78], [3.82, 2.52, 10.38], [1.18, 5.01, 10.7], [2.18, 3.27, 11.27], [4.83, 1.26, 11.7], [4.82, 3.77, 12.0], [2.15, 0.69, 12.49], [1.17, 2.52, 13.01], [3.85, 0.0, 13.35], [2.87, 3.21, 13.87], [0.2, 1.26, 14.4], [0.2, 3.78, 14.56], [2.87, 0.69, 15.1], [3.85, 2.52, 15.62], [1.17, 0.0, 15.96], [2.15, 3.21, 16.48], [4.81, 1.26, 17.02], [4.81, 3.78, 17.18], [2.15, 0.69, 17.71], [1.17, 2.52, 18.23], [3.85, 0.0, 18.57], [2.87, 3.21, 19.09], [0.2, 1.25, 19.6], [0.21, 3.75, 19.83], [2.83, 0.76, 20.28], [3.85, 2.5, 20.86], [1.18, 5.03, 21.18], [2.42, 3.48, 21.95], [4.81, 1.18, 22.16], [4.94, 3.69, 22.44], [2.13, 0.91, 22.83], [1.03, 2.38, 23.66], [3.66, 4.83, 23.55], [2.27, 3.84, 24.59], [4.03, 1.54, 24.53], [2.88, 3.03, 44.35], [3.11, 0.51, 44.35], [2.09, 4.4, 43.19], [3.9, 1.88, 43.19], [0.47, 3.1, 42.58], [0.49, 0.59, 42.58], [3.03, 3.18, 41.84], [2.96, 0.67, 41.84], [1.47, 1.89, 41.21], [4.52, 4.41, 41.21], [0.88, 3.57, 40.08], [0.08, 1.05, 40.08], [2.57, 1.88, 39.41], [3.42, 4.4, 39.41], [1.96, 3.59, 38.31], [4.02, 1.07, 38.31], [0.46, 2.26, 37.55], [0.51, 4.78, 37.55], [3.02, 2.39, 37.01], [2.97, 4.91, 37.0], [1.52, 1.07, 36.25], [4.47, 3.59, 36.25], [0.87, 2.74, 35.12], [0.1, 0.23, 35.12], [2.61, 1.11, 34.5], [3.38, 3.62, 34.5], [1.96, 2.78, 33.36], [4.02, 0.26, 33.37], [0.46, 1.46, 32.61], [0.51, 3.98, 32.61], [3.02, 1.59, 32.06], [2.97, 4.11, 32.06], [1.52, 0.27, 31.31], [4.47, 2.78, 31.31], [0.91, 1.99, 30.19], [0.06, 4.5, 30.2], [2.56, 0.25, 29.55], [3.42, 2.77, 29.55], [1.95, 1.97, 28.42], [4.03, 4.48, 28.44], [0.42, 0.69, 27.69], [0.54, 3.23, 27.65], [3.03, 0.73, 27.15], [2.97, 3.27, 27.15], [1.52, 4.51, 26.36], [4.44, 1.98, 26.39], [1.22, 1.35, 25.43], [4.92, 3.84, 25.19]], "relaxed_positions_A": [[0.01, 3.82, 6.85], [2.46, 1.13, 7.04], [1.2, 2.53, 7.79], [3.79, 4.99, 7.97], [2.72, 3.43, 8.66], [0.08, 1.29, 8.9], [0.11, 3.79, 9.44], [2.74, 0.84, 9.78], [3.82, 2.52, 10.38], [1.18, 5.01, 10.7], [2.18, 3.27, 11.27], [4.83, 1.26, 11.7], [4.82, 3.77, 12.0], [2.15, 0.69, 12.49], [1.17, 2.52, 13.01], [3.85, 0.0, 13.35], [2.87, 3.21, 13.87], [0.2, 1.26, 14.4], [0.2, 3.78, 14.56], [2.87, 0.69, 15.1], [3.85, 2.52, 15.62], [1.17, 0.0, 15.96], [2.15, 3.21, 16.48], [4.81, 1.26, 17.02], [4.81, 3.78, 17.18], [2.15, 0.69, 17.71], [1.17, 2.52, 18.23], [3.85, 0.0, 18.57], [2.87, 3.21, 19.09], [0.21, 1.24, 19.6], [0.21, 3.75, 19.82], [2.86, 0.74, 20.29], [3.86, 2.5, 20.86], [1.19, 5.04, 21.18], [2.39, 3.43, 21.95], [4.83, 1.2, 22.16], [4.93, 3.72, 22.42], [2.13, 0.89, 22.81], [1.11, 2.44, 23.61], [3.7, 4.89, 23.58], [2.27, 3.91, 24.58], [3.95, 1.63, 24.51], [2.86, 3.11, 44.32], [3.09, 0.59, 44.32], [2.07, 4.48, 43.16], [3.88, 1.96, 43.16], [0.46, 3.18, 42.55], [0.48, 0.66, 42.55], [3.01, 3.26, 41.81], [2.94, 0.74, 41.81], [1.45, 1.97, 41.18], [4.5, 4.49, 41.18], [0.87, 3.65, 40.05], [0.07, 1.13, 40.05], [2.55, 1.96, 39.38], [3.4, 4.48, 39.38], [1.94, 3.66, 38.28], [4.0, 1.14, 38.28], [0.44, 2.34, 37.52], [0.49, 4.86, 37.52], [3.0, 2.47, 36.98], [2.95, 4.99, 36.98], [1.5, 1.15, 36.22], [4.45, 3.66, 36.22], [0.85, 2.82, 35.09], [0.08, 0.3, 35.09], [2.59, 1.18, 34.47], [3.36, 3.7, 34.47], [1.94, 2.86, 33.34], [4.0, 0.34, 33.34], [0.44, 1.54, 32.58], [0.49, 4.05, 32.58], [3.0, 1.67, 32.03], [2.95, 4.19, 32.03], [1.5, 0.34, 31.28], [4.45, 2.86, 31.28], [0.9, 2.08, 30.16], [0.04, 4.59, 30.17], [2.54, 0.32, 29.51], [3.4, 2.83, 29.51], [1.93, 2.04, 28.39], [4.01, 4.56, 28.41], [0.39, 0.79, 27.66], [0.53, 3.32, 27.62], [3.0, 0.79, 27.1], [2.95, 3.33, 27.11], [1.5, 4.58, 26.33], [4.4, 2.06, 26.35], [1.17, 1.41, 25.37], [4.91, 3.92, 25.16]], "largest_force_eV_per_A": 0.039}, "notes_on_the_results": {"warnings": ["HfO₂'s bare levels, and so the dipole, are those of its partly filled plane, and may be far from a real surface's. So may the line-up, where the crystals hardly bond.", "The joined cell has rearranged, moving an atom of O in HfO₂ by 1.4 Å, and another search could end elsewhere."]}, "run_times": ["structure search with the learned potential PET-MAD and D3 (90 atoms): 271 s on 16 vCPUs (AMD EPYC).", "r²SCAN+rVV10 potentials and edges of a bulk crystal in our DFT code, 2 runs (12 atoms): 6 to 10 s each on 16 vCPUs (AMD EPYC, Intel Xeon).", "HSE06 band edges of a bulk crystal in our DFT code, 2 runs (12 atoms): 8 to 11 s each on 16 vCPUs (AMD EPYC).", "r²SCAN+rVV10 relaxation of a slab in our DFT code, 3 runs (42 to 90 atoms): 46 to 594 s each on 16 vCPUs (Intel Xeon).", "r²SCAN+rVV10 single point of a slab in our DFT code, 3 runs (42 to 90 atoms): 15 to 47 s each on 16 vCPUs (AMD EPYC)."]}